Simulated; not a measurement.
{"material": "F-43m BeS(100) on P-1 Ca₂V₂O₇(100)", "family": "junctions of semiconductors and insulators", "design": {"substrate": "Ca2V2O7", "film": "BeS", "fit": 1}, "method": "One abrupt interface between two stoichiometric slabs in vacuum, at 0 K, with the film strained to the substrate. Indices are on the axes of each space group's standard setting. Each crystal was relaxed beforehand in r²SCAN+rVV10 in VASP. The learned potential PET-MAD ranked its faces and endings, and with D3 chose the arrangement, and but for magnetic metals and some other magnets set the film's thinning and inner displacements and each slab's far face, which DFT holds as they are. r²SCAN+rVV10 in our DFT code (PAW, 480 eV, dipole correction) relaxed up to 6 Å on each side of the interface, and the same atoms of each slab alone, for up to three pairs of endings. The values are those of the pair with the highest work of separation less the cost of its two cuts, which is the potential's less what the bare slabs gain in DFT. Band edges are those of the unstrained bulk crystals in HSE06, plus any spin–orbit shift from r²SCAN in VASP, lined up by the atoms' potentials in each slab's middle, and followed to the interface along any field there.", "check_against_measurements": {"summary": "The valence offsets were compared with published measurements on 103 pairs, whatever face was measured, and the conduction offsets on 40, many of them derived from measured gaps. They were 0.91 and 0.93 eV off (root mean square). Half of the valence offsets were within 0.38 eV, but 19 missed by over 1 eV, and the worst by 3.9 eV. Sorted afterwards, those with a face that is said to be made neutral by a partly filled plane, or with a warning of a field, did no better than predicting no change, and those with a gap of over 6 eV were about 1.2 eV off. The work and the dipole are unchecked. About a fifth of the library was added after this comparison: most of its magnets, ordered alloys and semimetals, every crystal of over 24 atoms, and those with Pr, Nd or a noble gas.", "properties": {"valence offset": {"bar": "missed, with a mean error in a change of 0.92 eV, against a bar of 0.35 and 1.76 for predicting no change", "least_change_taken_as_resolved": "0.95 eV"}, "conduction offset": {"bar": "missed, with a mean error in a change of 0.70 eV, against a bar of 0.35 and 1.42 for predicting no change", "least_change_taken_as_resolved": "0.95 eV"}}}, "known_limit": "Our DFT code often warns that a k-mesh, which is shifted off Γ, lacks the crystal's symmetry. For 107 bulk crystals with that warning, the HSE06 gaps were within 0.1 eV of VASP's. Its effect on the slabs is untested.", "warnings": ["Nothing tests how far the two crystals would react in time, or whether this interface could be grown. Other faces, endings or oxygen contents can give very different values."], "caution": "Some of these results are doubtful; see the notes after them.", "substrate": {"formula": "Ca2V2O7", "space_group": "P-1", "lattice_lengths_A": [6.649, 6.915, 6.995], "face": "(100)", "cells_in_the_ending": 1, "outer_planes_before_relaxing": "O, O₂ at 0.7 Å, Ca₂VO at 1.2 Å, V at 1.6 Å", "on_the_relaxed_bare_face": "each element's outermost atom lies at a depth of 0.0 Å for O, 1.1 Å for Ca and 1.1 Å for V", "hse06_gap_eV": 4.51, "r2scan_rvv10_gap_without_spin_orbit_coupling_eV": 3.19, "spin_orbit_coupling_included": false, "bare_ionisation_energy_eV": 8.04, "bare_electron_affinity_eV": 3.53}, "film": {"formula": "BeS", "space_group": "F-43m", "lattice_lengths_A": [4.865, 4.865, 4.865], "face": "(100)", "cells_in_the_ending": 2, "outer_planes_before_relaxing": "Be, S₂ at 1.2 Å, Be₂ at 2.4 Å", "on_the_relaxed_bare_face": "each element's outermost atom lies at a depth of 0.0 Å for Be and 0.2 Å for S", "note": "The lattice lengths are the unstrained crystal's, and the bare levels the strained film's.", "hse06_gap_eV": 4.08, "r2scan_rvv10_gap_without_spin_orbit_coupling_eV": 3.53, "spin_orbit_coupling_included": false, "bare_ionisation_energy_eV": 6.69, "bare_electron_affinity_eV": 2.61}, "fit": "4 cells of BeS(100) on 1 of Ca₂V₂O₇(100), with [01-1] along [010], in 48.3 Å² and 152 atoms; the film is strained by +4.6% and −2.5% in the plane and −0.6% along its normal", "values": {"valence_offset_eV": 2.43, "conduction_offset_eV": 2.0, "work_of_separation_J_per_m2": 1.21, "shortest_distance_across_A": 1.56, "interface_dipole_eV": 1.08, "alignment": "staggered (type II), with the lower conduction edge in Ca₂V₂O₇ and the higher valence edge in BeS"}, "standard_errors": {}, "definitions": {"valence_offset_eV": "The film's valence edge less the substrate's.", "conduction_offset_eV": "The film's conduction edge less the substrate's.", "work_of_separation_J_per_m2": "The energy to part the interface into two relaxed slabs, with the film still strained.", "shortest_distance_across_A": "The shortest distance between an atom of the substrate and one of the film.", "interface_dipole_eV": "How far joining raises the film's levels against the substrate's, from where a common vacuum level puts them."}, "search": ["the learned potential PET-MAD, with D3's dispersion, relaxed 32 placings of 2 pairs of endings, and has a work of separation of 1.39 J/m² for this one", "Ca₂V₂O₇ ends, before relaxing and in one cell of its face, in O, O₂ at 0.7 Å, Ca₂VO at 1.2 Å, V at 1.6 Å", "BeS(100) is made neutral by a partly filled outer plane, and ends, before relaxing and in 2 cells of its face, in Be, S₂ at 1.2 Å, Be₂ at 2.4 Å"], "other_endings": ["in the same DFT with BeS ending in S, Be₂ at 1.2 Å, S₂ at 2.4 Å, which ranks 0.53 J/m² behind: valence offset +0.71 eV, conduction offset +0.28 eV, dipole +1.34 eV and work of separation 0.78 J/m², with a bare ionisation energy of 8.67 eV for BeS and Be–O nearest across (its joined cell's furthest atom, of Be, moved 1.42 Å; less sure, for a rearranged joined cell)"], "bonding": "shortest distance across 1.56 Å (Be–O, the film's atom first); contacts within 1.17 times their covalent radii and 0.7 Å of both atoms' shortest: Be–O 4.1 per nm² at 1.56–1.58 Å, S–Ca 6.2 per nm² at 2.84–3.21 Å", "structure": {"cell_A": [[6.915, 0.0, 0.0], [0.481, 6.979, 0.0], [0.0, 0.0, 56.0]], "symbols": "O O O V Ca Ca O V O O O O O O V O Ca Ca V O O O O O O V Ca Ca O V O O O O O O V O Ca Ca V O O O O O O V Ca Ca O V O O O O O O V O Ca Ca V O O O O O O V Ca Ca O V O O O O O O V O Ca Ca V O O O Be S S Be Be S S Be Be S S Be Be S S Be Be S S Be Be S S Be Be S S Be Be S S Be Be S S Be Be S S Be Be S S Be Be S S Be Be S S Be Be S S Be Be S S Be Be S S Be", "substrate_atoms": 88, "positions_from_the_learned_potential_A": [[3.12, 6.96, 6.95], [1.13, 4.56, 7.53], [6.56, 6.93, 7.76], [2.85, 1.15, 8.08], [6.19, 2.27, 8.11], [3.4, 4.82, 8.02], [3.9, 2.44, 7.64], [7.05, 5.51, 8.48], [5.67, 4.49, 8.86], [1.4, 1.73, 8.73], [3.52, 0.09, 9.42], [1.08, 5.94, 9.94], [3.14, 4.28, 10.21], [5.64, 1.74, 10.4], [4.38, 0.66, 10.83], [0.65, 3.53, 11.1], [0.96, 1.13, 11.04], [5.22, 4.01, 11.2], [1.84, 4.68, 11.21], [5.47, 6.33, 11.69], [3.27, 1.52, 11.75], [1.59, 6.16, 12.35], [2.76, 4.13, 12.78], [0.61, 1.79, 13.4], [5.83, 3.98, 13.49], [2.43, 5.57, 13.9], [5.95, 6.31, 13.95], [2.92, 2.14, 14.01], [3.63, 6.71, 14.07], [6.43, 2.65, 14.37], [5.12, 1.58, 14.74], [1.1, 5.86, 14.89], [3.22, 4.28, 15.24], [0.33, 3.13, 15.83], [2.45, 1.55, 16.18], [5.34, 5.83, 16.32], [4.03, 4.76, 16.7], [6.84, 0.69, 17.0], [0.62, 5.27, 17.06], [4.51, 1.1, 17.11], [1.12, 1.83, 17.16], [4.64, 3.43, 17.57], [2.94, 5.62, 17.67], [0.78, 3.28, 18.29], [1.96, 1.25, 18.72], [7.2, 5.89, 19.34], [5.02, 1.1, 19.43], [1.62, 2.7, 19.84], [5.15, 3.43, 19.89], [2.6, 6.24, 19.94], [2.82, 3.84, 20.01], [6.11, 6.75, 20.31], [4.8, 5.68, 20.68], [0.29, 2.98, 20.83], [2.41, 1.4, 21.18], [6.44, 0.25, 21.77], [2.13, 5.65, 22.12], [4.54, 2.95, 22.26], [3.23, 1.88, 22.64], [6.51, 4.8, 22.94], [6.73, 2.39, 23.0], [4.18, 5.2, 23.05], [0.79, 5.94, 23.1], [3.83, 0.55, 23.51], [2.13, 2.74, 23.61], [6.89, 0.4, 24.23], [1.63, 5.35, 24.65], [6.36, 2.93, 25.22], [4.7, 5.19, 25.31], [1.37, 6.84, 25.76], [4.51, 0.57, 25.77], [1.81, 3.37, 25.91], [2.09, 0.98, 25.93], [5.28, 3.84, 26.11], [4.02, 2.81, 26.57], [6.57, 0.15, 26.87], [2.22, 5.54, 27.07], [6.28, 4.39, 27.48], [1.41, 2.8, 28.36], [4.05, 0.01, 28.09], [3.22, 5.94, 28.41], [5.79, 2.0, 29.11], [6.67, 6.66, 29.25], [3.41, 2.24, 29.35], [6.79, 3.3, 28.78], [3.76, 4.53, 29.07], [2.27, 6.87, 29.58], [6.64, 4.42, 30.09], [2.64, 3.06, 49.05], [5.97, 1.44, 48.92], [6.22, 4.69, 48.91], [0.79, 1.32, 47.68], [1.03, 4.8, 47.66], [0.92, 3.06, 46.45], [4.36, 3.06, 46.45], [2.64, 3.06, 45.24], [6.1, 3.06, 45.24], [5.98, 1.32, 44.06], [6.22, 4.81, 44.06], [0.79, 1.32, 42.84], [1.03, 4.81, 42.84], [0.91, 3.06, 41.64], [4.37, 3.06, 41.64], [2.64, 3.06, 40.42], [6.1, 3.06, 40.42], [5.98, 1.32, 39.22], [6.22, 4.81, 39.22], [0.79, 1.32, 38.0], [1.03, 4.81, 38.0], [0.91, 3.06, 36.8], [4.37, 3.06, 36.8], [2.65, 3.05, 35.58], [6.08, 3.07, 35.58], [5.95, 1.32, 34.42], [6.19, 4.81, 34.37], [0.78, 1.28, 33.26], [4.26, 1.35, 33.11], [1.11, 2.94, 32.06], [4.43, 3.12, 31.94], [6.3, 3.56, 31.36], [6.34, 6.55, 49.05], [2.75, 4.93, 48.92], [2.53, 1.2, 48.91], [4.49, 4.81, 47.68], [4.25, 1.31, 47.66], [4.61, 6.55, 46.45], [1.15, 6.55, 46.45], [6.34, 6.55, 45.24], [2.88, 6.55, 45.24], [2.76, 4.81, 44.06], [2.52, 1.32, 44.06], [4.49, 4.81, 42.84], [4.25, 1.32, 42.84], [4.61, 6.55, 41.64], [1.15, 6.55, 41.64], [6.34, 6.55, 40.42], [2.88, 6.55, 40.42], [2.76, 4.81, 39.22], [2.52, 1.32, 39.22], [4.49, 4.81, 38.0], [4.25, 1.32, 38.0], [4.61, 6.55, 36.8], [1.15, 6.55, 36.8], [6.33, 6.55, 35.57], [2.89, 6.55, 35.59], [2.78, 4.82, 34.4], [2.56, 1.3, 34.41], [4.45, 4.89, 33.09], [1.06, 4.75, 33.22], [4.51, 6.65, 31.79], [0.95, 6.53, 32.11], [2.61, 6.63, 31.07]], "relaxed_positions_A": [[3.12, 6.96, 6.95], [1.13, 4.56, 7.53], [6.56, 6.93, 7.76], [2.85, 1.15, 8.08], [6.19, 2.27, 8.11], [3.4, 4.82, 8.02], [3.9, 2.44, 7.64], [7.05, 5.51, 8.48], [5.67, 4.49, 8.86], [1.4, 1.73, 8.73], [3.52, 0.09, 9.42], [1.08, 5.94, 9.94], [3.14, 4.28, 10.21], [5.64, 1.74, 10.4], [4.38, 0.66, 10.83], [0.65, 3.53, 11.1], [0.96, 1.13, 11.04], [5.22, 4.01, 11.2], [1.84, 4.68, 11.21], [5.47, 6.33, 11.69], [3.27, 1.52, 11.75], [1.59, 6.16, 12.35], [2.76, 4.13, 12.78], [0.61, 1.79, 13.4], [5.83, 3.98, 13.49], [2.43, 5.57, 13.9], [5.95, 6.31, 13.95], [2.92, 2.14, 14.01], [3.63, 6.71, 14.07], [6.43, 2.65, 14.37], [5.12, 1.58, 14.74], [1.1, 5.86, 14.89], [3.22, 4.28, 15.24], [0.33, 3.13, 15.83], [2.45, 1.55, 16.18], [5.34, 5.83, 16.32], [4.03, 4.76, 16.7], [6.84, 0.69, 17.0], [0.62, 5.27, 17.06], [4.51, 1.1, 17.11], [1.12, 1.83, 17.16], [4.64, 3.43, 17.57], [2.94, 5.62, 17.67], [0.78, 3.28, 18.29], [1.96, 1.25, 18.72], [7.2, 5.89, 19.34], [5.02, 1.1, 19.43], [1.62, 2.7, 19.84], [5.15, 3.43, 19.89], [2.6, 6.24, 19.94], [2.82, 3.84, 20.01], [6.11, 6.75, 20.31], [4.8, 5.68, 20.68], [0.29, 2.98, 20.83], [2.41, 1.4, 21.18], [6.44, 0.25, 21.77], [2.13, 5.65, 22.12], [4.54, 2.95, 22.26], [3.23, 1.88, 22.64], [6.51, 4.8, 22.94], [6.73, 2.39, 23.0], [4.18, 5.2, 23.05], [0.79, 5.94, 23.1], [3.83, 0.55, 23.51], [2.13, 2.74, 23.61], [6.89, 0.4, 24.23], [1.63, 5.35, 24.65], [6.37, 2.95, 25.19], [4.73, 5.23, 25.28], [1.37, 6.84, 25.78], [4.51, 0.59, 25.8], [1.79, 3.38, 25.95], [2.09, 0.99, 25.93], [5.29, 3.86, 26.08], [4.01, 2.84, 26.49], [6.57, 0.16, 26.87], [2.22, 5.54, 27.04], [6.28, 4.38, 27.45], [1.39, 2.81, 28.36], [4.05, -0.0, 28.07], [3.21, 5.94, 28.41], [5.74, 2.03, 29.12], [6.63, 6.7, 29.34], [3.35, 2.26, 29.47], [6.77, 3.31, 28.78], [3.73, 4.52, 29.06], [2.26, 6.88, 29.57], [6.62, 4.44, 30.07], [2.64, 3.07, 49.07], [5.97, 1.45, 48.94], [6.22, 4.7, 48.94], [0.79, 1.33, 47.7], [1.03, 4.81, 47.68], [0.91, 3.07, 46.48], [4.36, 3.07, 46.48], [2.64, 3.07, 45.26], [6.1, 3.07, 45.27], [5.98, 1.33, 44.08], [6.22, 4.82, 44.08], [0.79, 1.33, 42.86], [1.03, 4.82, 42.86], [0.91, 3.07, 41.66], [4.37, 3.07, 41.66], [2.64, 3.07, 40.45], [6.1, 3.07, 40.45], [5.98, 1.33, 39.24], [6.22, 4.82, 39.24], [0.79, 1.33, 38.03], [1.03, 4.82, 38.03], [0.91, 3.07, 36.82], [4.37, 3.07, 36.82], [2.65, 3.06, 35.61], [6.08, 3.08, 35.6], [5.95, 1.33, 34.42], [6.19, 4.82, 34.38], [0.78, 1.29, 33.26], [4.26, 1.37, 33.14], [1.11, 2.93, 32.03], [4.44, 3.15, 31.94], [6.3, 3.59, 31.37], [6.34, 6.56, 49.07], [2.75, 4.94, 48.94], [2.52, 1.21, 48.94], [4.49, 4.81, 47.7], [4.25, 1.32, 47.68], [4.61, 6.55, 46.48], [1.15, 6.56, 46.48], [6.34, 6.56, 45.26], [2.88, 6.56, 45.27], [2.76, 4.82, 44.08], [2.52, 1.33, 44.08], [4.49, 4.82, 42.86], [4.25, 1.33, 42.86], [4.61, 6.56, 41.66], [1.15, 6.56, 41.66], [6.34, 6.56, 40.45], [2.88, 6.56, 40.45], [2.76, 4.82, 39.24], [2.52, 1.33, 39.24], [4.49, 4.82, 38.03], [4.25, 1.33, 38.03], [4.61, 6.56, 36.82], [1.15, 6.56, 36.82], [6.33, 6.56, 35.61], [2.89, 6.56, 35.62], [2.78, 4.82, 34.41], [2.55, 1.31, 34.42], [4.45, 4.9, 33.13], [1.07, 4.76, 33.22], [4.52, 6.68, 31.76], [0.95, 6.52, 32.1], [2.61, 6.63, 31.07]], "largest_force_eV_per_A": 0.064}, "notes_on_the_results": {"warnings": ["BeS's bare levels, and so the dipole, are those of its partly filled plane, and may be far from a real surface's. So may the line-up, where the crystals hardly bond."]}, "run_times": ["structure search with the learned potential PET-MAD and D3 (152 atoms): 259 s on 16 vCPUs (Intel Xeon).", "r²SCAN+rVV10 potentials and edges of a bulk crystal in our DFT code, 2 runs (2 to 22 atoms): 4 to 8 s each on 16 vCPUs (AMD EPYC).", "HSE06 band edges of a bulk crystal in our DFT code (22 atoms): 12 s on 60 vCPUs (AMD EPYC).", "HSE06 band edges of a bulk crystal in our DFT code (2 atoms): 6 s on 16 vCPUs (AMD EPYC).", "r²SCAN+rVV10 relaxation of a slab in our DFT code, 5 runs (64 to 152 atoms): 32 to 239 s each on 16 vCPUs (AMD EPYC, Intel Xeon).", "r²SCAN+rVV10 single point of a slab in our DFT code, 5 runs (64 to 152 atoms): 28 to 203 s each on 16 vCPUs (AMD EPYC, Intel Xeon)."]}